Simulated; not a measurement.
{"series": "Thermal ALD on Co(0001) with (CH3)3CNH2", "what_changes": "the metal's precursor", "about": "These values are gathered from the members' own records, and the series may have further members that aren't given here. A pair of members is compared in the methods that have both. The methods disagree on it if two put it in opposite orders, each by more than any stated margin, and it's otherwise too close to tell if one is within that margin. Signs are counted likewise. A percentage is null where the mean size is within the margin. Agreement between methods doesn't show that they're right.", "quantities": [{"quantity": "the lowest temperature at which the film grows, limited or not, in K", "methods_and_checks": ["Our own mean-field simulations of thermal ALD on one face of the film, every 25 °C from 50 to 650 °C, with rate constants from plane-wave DFT: rev-vdW-DF2's structures and vibrations, and each functional's single points. Doses are 10 Pa of the precursor for 2 s and 100 Pa of each co-reactant for 10 s. optB88-vdW is close kin to rev-vdW-DF2, and RPBE has no dispersion, which can give a molecule a false barrier to landing. The model has only the film's own surface and buries free carbon only where a quantity says so, so it can miss the decomposition that ends a real window. It assumes that by-products never return, so that an uphill cycle can run, that a dose of Si or B limits itself, and that just one layer of a compound film can react in a cycle, and mixes freely. It also assumes that H and a co-reactant's own species don't crowd the precursor's, though in DFT's layers they do. Many windows rest on that, so a note gives rev-vdW-DF2's value with shared crowding where it differs. Each cycle has its own list of steps, whose choice can change a carbon-bearing precursor's growth hundreds of times, and decide whether there is any. A full layer can jam, since a step's products need their whole size in it, which can give a false lack of growth. Growth can be very sensitive to those sizes: making one residue 7% smaller cut one cycle's a hundredfold, and giving fragments that differ only in H their own sizes, in place of one, moved some onsets by over 200 K, in several functionals alike. Growth counts as the film's where it's near its composition, the precursor doesn't go on depositing with its residues, and no one foreign solid stays favoured, with over one atom a nm² of its foreign elements on the face, through all the doses (in unlimited growth, the precursor's) of the last cycle, or of most of the last ones where they swing. One usually is after some dose, so a real film may be impure. Growth doesn't count as self-limited where a longer dose of the precursor, or of a co-reactant with Al or Zn, was found to raise the deposit steeply, to several layers. All four functionals put every checked deposition from a halide, a carbonyl or RuO4 too far uphill, by about half of its enthalpy's mean size, so a lack of growth, or etching, may be false even where they agree. This model missed our pass mark against published processes (70% of each outcome right, and temperatures within 50 K, better than guessing their median and 75% in order). So did an earlier version, whose cases guided its changes. It ran at its own doses, on flat faces, and is fitted to no case, but wasn't built blind to any. Growth counted, self-limited or not, at any temperature that the paper tried, unless one foreign solid stayed favoured. The figures are rev-vdW-DF2's. Its new cases are too few for a pass. Of 6 processes that grew the metal, it grew it in 3, but all of those are just old cases with one more dose. In 6 that grew an oxide or a nitride, it grew no metal, but nothing else either. For 7 precursors, its temperatures of decomposition were a mean 219 K from the published ones (42% of the absolute temperature; +162 K with its sign), or 120 K (23%; +40 K) if their carbon can become graphite, against 85 K for guessing their median. Many of the published ones are only upper bounds, and one is disputed. On the old cases, which are no test of the changes, it grew the metal in 19 of the 24 that did (RPBE in 4, and rev-vdW-DF2 in 2 if every adsorbate crowds every other), and wrongly in 3 of the 11 that didn't. It was off by 78 K (16%; +58 K) in 18 lowest reported temperatures of growth, against 47 K for guessing, and by 267 K (50%; +255 K) in 8 of decomposition, or 126 K (24%; +37 K) with graphite, against 86 K. Temperatures outside 50 to 650 °C count as those ends, and without graphite 9 of the 15 precursors didn't decompose below 650 °C. Most of the processes that grew the metal burn the ligands of Ru, Rh or Ir, and none confirms the model's growth from a chloride, or of a silicide or an aluminide. The model also missed our pass mark on published processes for Co, Cu, Ni, Pt, W and four nitrides, with no silicide or aluminide among them. They were listed beforehand, but the model was then changed after runs on closely related cycles, and a few weren't calculated. In rev-vdW-DF2 it grew the metal in 13 of 15 that did (7 if every adsorbate crowds every other, and 4 in RPBE), though two of those were only a Cu precursor's own decomposition. The count stayed at 13 until more of nitrogen's steps were added, which made it 14, but that came after these results had been seen, so the gain is no test. It grew the metal in just 2 of 12 more that had been set aside as poorer tests. It grew a conducting nitride in 2 of 10 that did, and only from 450 °C. Of 28 that gave an oxide, another nitride or nothing, it wrongly grew the conductor in 11 (4 with that crowding), and nothing in 14. With O₂ or O₃ as the only co-reactant, all 12 processes of Co, Cu, Ni and W really gave oxides, but it gave the metal in 7. It was off by a mean 122 K (23% of the absolute temperature; +89 K with its sign) in 11 lowest reported temperatures of growth, most of all on the nitrides, against 79 K for guessing their median. In 11 temperatures of decomposition, many only bounds and none on Cu or Ni, it was off by 264 K (51%; +264 K), or 135 K (26%; +84 K) with graphite, against 66 K. Those figures count as 650 °C the 2 that didn't grow below that, and the 7 that didn't decompose (1 with graphite)."], "members": [{"member": "Co(CH2CHCH2)(CO)3", "note": "None up to 923 K in rev-vdW-DF2, r²SCAN+rVV10, optB88-vdW and RPBE. How much of it would form wasn't calculated. With no Hubbard U, rev-vdW-DF2 forms CoO from its elements with a static energy of -1.58 eV, 32% less in size than r²SCAN+rVV10's -2.33, so it may miss an oxide. The precursor's carbon has no sink in the model's main runs, so any that stays shuts the face, and limits the growth by assumption. A lack of deposition by the precursor alone, or a window's upper end, is therefore no sign that it's stable. In the other limit, if its carbon can also become graphite with no barrier, which may be too easy, the precursor alone first goes on depositing at 100 °C in rev-vdW-DF2. Only bare C atoms and chains become graphite, so any other fragments can jam the face, and delay that by over 100 K. Near or below the simulated amounts of C*, DFT's layers rebuild the face or react, so their saturation is unsure, and a real face may go on reacting."}, {"member": "Co(CO)3(NO)", "note": "None up to 923 K in optB88-vdW and RPBE. In optB88-vdW it may lie at a temperature above 673 K whose equations couldn't be integrated. With shared crowding, 923 K. How much of it would form wasn't calculated. With no Hubbard U, rev-vdW-DF2 forms CoO from its elements with a static energy of -1.58 eV, 32% less in size than r²SCAN+rVV10's -2.33, so it may miss an oxide. The precursor's carbon has no sink in the model's main runs, so any that stays shuts the face, and limits the growth by assumption. A lack of deposition by the precursor alone, or a window's upper end, is therefore no sign that it's stable. In the other limit, if its carbon can also become graphite with no barrier, which may be too easy, the precursor alone first goes on depositing at 225 °C in rev-vdW-DF2. Only bare C atoms and chains become graphite, so any other fragments can jam the face, and delay that by over 100 K. ", "rev-vdW-DF2": 898.0, "r²SCAN+rVV10": 898.0}, {"member": "Co(EtCp)2", "note": "None up to 923 K in rev-vdW-DF2, r²SCAN+rVV10, optB88-vdW and RPBE. The precursor's carbon has no sink in the model's main runs, so any that stays shuts the face, and limits the growth by assumption. A lack of deposition by the precursor alone, or a window's upper end, is therefore no sign that it's stable. In the other limit, if its carbon can also become graphite with no barrier, which may be too easy, the precursor alone first goes on depositing at 200 °C in rev-vdW-DF2. Only bare C atoms and chains become graphite, so any other fragments can jam the face, and delay that by over 100 K. Near or below the simulated amounts of C*, DFT's layers rebuild the face or react, so their saturation is unsure, and a real face may go on reacting."}, {"member": "Co(Me-amd)2", "note": "None up to 923 K in rev-vdW-DF2, r²SCAN+rVV10, optB88-vdW and RPBE. The precursor's carbon has no sink in the model's main runs, so any that stays shuts the face, and limits the growth by assumption. A lack of deposition by the precursor alone, or a window's upper end, is therefore no sign that it's stable. In the other limit, if its carbon can also become graphite with no barrier, which may be too easy, the precursor alone first goes on depositing at 250 °C in rev-vdW-DF2. Only bare C atoms and chains become graphite, so any other fragments can jam the face, and delay that by over 100 K. Each functional takes free Co(Me-amd)2 at its own lowest spin, with 1 unpaired electron in rev-vdW-DF2, but 3 in r²SCAN+rVV10. On the face they all began from rev-vdW-DF2's spin, so one that favours another may bind it too weakly, by up to several tenths of an eV. Near or below the simulated amounts of C*, DFT's layers rebuild the face or react, so their saturation is unsure, and a real face may go on reacting."}, {"member": "Co(acac)2", "note": "None up to 923 K in rev-vdW-DF2, r²SCAN+rVV10, optB88-vdW and RPBE. With no Hubbard U, rev-vdW-DF2 forms CoO from its elements with a static energy of -1.58 eV, 32% less in size than r²SCAN+rVV10's -2.33, so it may miss an oxide. The precursor's carbon has no sink in the model's main runs, so any that stays shuts the face, and limits the growth by assumption. A lack of deposition by the precursor alone, or a window's upper end, is therefore no sign that it's stable. In the other limit, if its carbon can also become graphite with no barrier, which may be too easy, the precursor alone first goes on depositing at 150 °C in rev-vdW-DF2. Only bare C atoms and chains become graphite, so any other fragments can jam the face, and delay that by over 100 K. Each functional takes free Co(acac)2 at its own lowest spin, with 1 unpaired electron in rev-vdW-DF2, but 3 in r²SCAN+rVV10. On the face they all began from rev-vdW-DF2's spin, so one that favours another may bind it too weakly, by up to several tenths of an eV. Near or below the simulated amounts of C*, DFT's layers rebuild the face or react, so their saturation is unsure, and a real face may go on reacting."}, {"member": "Co(acac)3", "note": "None up to 923 K in rev-vdW-DF2, r²SCAN+rVV10, optB88-vdW and RPBE. With no Hubbard U, rev-vdW-DF2 forms CoO from its elements with a static energy of -1.58 eV, 32% less in size than r²SCAN+rVV10's -2.33, so it may miss an oxide. As the precursor lands, a ligand already lets go of much of its hold on the metal, so its binding includes that, and its first barriers aren't those of the whole molecule. Whether a search finds such a form is partly chance, and can make similar precursors' binding differ by over 2 eV. The precursor's carbon has no sink in the model's main runs, so any that stays shuts the face, and limits the growth by assumption. A lack of deposition by the precursor alone, or a window's upper end, is therefore no sign that it's stable. In the other limit, if its carbon can also become graphite with no barrier, which may be too easy, the precursor alone first goes on depositing at 175 °C in rev-vdW-DF2. Only bare C atoms and chains become graphite, so any other fragments can jam the face, and delay that by over 100 K. Near or below the simulated amounts of C*, DFT's layers rebuild the face or react, so their saturation is unsure, and a real face may go on reacting."}, {"member": "Co(iPr-amd)2", "note": "None up to 923 K in rev-vdW-DF2, r²SCAN+rVV10, optB88-vdW and RPBE. As the precursor lands, a ligand already lets go of much of its hold on the metal, so its binding includes that, and its first barriers aren't those of the whole molecule. Whether a search finds such a form is partly chance, and can make similar precursors' binding differ by over 2 eV. The precursor's carbon has no sink in the model's main runs, so any that stays shuts the face, and limits the growth by assumption. A lack of deposition by the precursor alone, or a window's upper end, is therefore no sign that it's stable. In the other limit, if its carbon can also become graphite with no barrier, which may be too easy, the precursor alone first goes on depositing at 375 °C in rev-vdW-DF2. Only bare C atoms and chains become graphite, so any other fragments can jam the face, and delay that by over 100 K. Each functional takes free Co(iPr-amd)2 at its own lowest spin, with 1 unpaired electron in rev-vdW-DF2, but 3 in r²SCAN+rVV10 and 3 in RPBE. On the face they all began from rev-vdW-DF2's spin, so one that favours another may bind it too weakly, by up to several tenths of an eV. Near or below the simulated amounts of C*, DFT's layers rebuild the face or react, so their saturation is unsure, and a real face may go on reacting."}, {"member": "Co(tmeda)Cl2", "note": "None up to 923 K in rev-vdW-DF2, r²SCAN+rVV10, optB88-vdW and RPBE. The precursor's carbon has no sink in the model's main runs, so any that stays shuts the face, and limits the growth by assumption. A lack of deposition by the precursor alone, or a window's upper end, is therefore no sign that it's stable. In the other limit, if its carbon can also become graphite with no barrier, which may be too easy, the precursor alone still stops up to 650 °C in rev-vdW-DF2. Other residues, or fragments that don't reach bare C, can still shut the face, so that is no sign of stability either. Near or below the simulated amounts of C*, DFT's layers rebuild the face or react, so their saturation is unsure, and a real face may go on reacting."}, {"member": "Co2(CO)8", "note": "None up to 923 K in rev-vdW-DF2, r²SCAN+rVV10 and optB88-vdW. Perhaps lower in RPBE. With shared crowding, 323 K. The cycles already deposit from 323 K in rev-vdW-DF2 (solid C), 323 K in r²SCAN+rVV10 (solid C) and 323 K in optB88-vdW (solid C), and only the favouring of that solid keeps this from counting. How much of it would form wasn't calculated. With no Hubbard U, rev-vdW-DF2 forms CoO from its elements with a static energy of -1.58 eV, 32% less in size than r²SCAN+rVV10's -2.33, so it may miss an oxide. The precursor's carbon has no sink in the model's main runs, so any that stays shuts the face, and limits the growth by assumption. A lack of deposition by the precursor alone, or a window's upper end, is therefore no sign that it's stable. In the other limit, if its carbon can also become graphite with no barrier, which may be too easy, the precursor alone first goes on depositing at 50 °C in rev-vdW-DF2. Only bare C atoms and chains become graphite, so any other fragments can jam the face, and delay that by over 100 K. Near or below the simulated amounts of C*, DFT's layers rebuild the face or react, so their saturation is unsure, and a real face may go on reacting.", "RPBE": 323.0}, {"member": "CoCl2", "note": "None up to 923 K in r²SCAN+rVV10 and RPBE. For this halide the functionals may err downhill. rev-vdW-DF2's enthalpy of 1/2 [CoCl2]2(g) → Co(s) + Cl2(g) at 25 °C is 0.99 eV, 40% under ωB97M-V's 1.66 (which uses the metal's measured sublimation), and optB88-vdW's is near it. So their growth, above all by the precursor alone, may be false or begin too cold. In rev-vdW-DF2 CoCl2's dose is over 10,000 times its vapour pressure at 50 to 225 °C, so it would probably just condense there. The model doesn't let it, so any growth there may be false.", "rev-vdW-DF2": 573.0, "optB88-vdW": 623.0}, {"member": "CoCp(CO)2", "note": "None up to 923 K in rev-vdW-DF2, r²SCAN+rVV10, optB88-vdW and RPBE. With no Hubbard U, rev-vdW-DF2 forms CoO from its elements with a static energy of -1.58 eV, 32% less in size than r²SCAN+rVV10's -2.33, so it may miss an oxide. The precursor's carbon has no sink in the model's main runs, so any that stays shuts the face, and limits the growth by assumption. A lack of deposition by the precursor alone, or a window's upper end, is therefore no sign that it's stable. In the other limit, if its carbon can also become graphite with no barrier, which may be too easy, the precursor alone first goes on depositing at 225 °C in rev-vdW-DF2. Only bare C atoms and chains become graphite, so any other fragments can jam the face, and delay that by over 100 K. Near or below the simulated amounts of C*, DFT's layers rebuild the face or react, so their saturation is unsure, and a real face may go on reacting."}, {"member": "CoCp2", "note": "None up to 923 K in rev-vdW-DF2, r²SCAN+rVV10, optB88-vdW and RPBE. The precursor's carbon has no sink in the model's main runs, so any that stays shuts the face, and limits the growth by assumption. A lack of deposition by the precursor alone, or a window's upper end, is therefore no sign that it's stable. In the other limit, if its carbon can also become graphite with no barrier, which may be too easy, the precursor alone first goes on depositing at 200 °C in rev-vdW-DF2. Only bare C atoms and chains become graphite, so any other fragments can jam the face, and delay that by over 100 K. Near or below the simulated amounts of C*, DFT's layers rebuild the face or react, so their saturation is unsure, and a real face may go on reacting."}, {"member": "CoH(PF3)4", "note": "None up to 923 K in rev-vdW-DF2, r²SCAN+rVV10, optB88-vdW and RPBE. Near or below the simulated amounts of C*, DFT's layers rebuild the face or react, so their saturation is unsure, and a real face may go on reacting."}]}, {"quantity": "the lowest temperature at which the precursor by itself goes on depositing its metal, or a carbide, nitride, oxide or phosphide of it, in K", "methods_and_checks": ["Our own mean-field simulations of thermal ALD on one face of the film, every 25 °C from 50 to 650 °C, with rate constants from plane-wave DFT: rev-vdW-DF2's structures and vibrations, and each functional's single points. Doses are 10 Pa of the precursor for 2 s and 100 Pa of each co-reactant for 10 s. optB88-vdW is close kin to rev-vdW-DF2, and RPBE has no dispersion, which can give a molecule a false barrier to landing. The model has only the film's own surface and buries free carbon only where a quantity says so, so it can miss the decomposition that ends a real window. It assumes that by-products never return, so that an uphill cycle can run, that a dose of Si or B limits itself, and that just one layer of a compound film can react in a cycle, and mixes freely. It also assumes that H and a co-reactant's own species don't crowd the precursor's, though in DFT's layers they do. Many windows rest on that, so a note gives rev-vdW-DF2's value with shared crowding where it differs. Each cycle has its own list of steps, whose choice can change a carbon-bearing precursor's growth hundreds of times, and decide whether there is any. A full layer can jam, since a step's products need their whole size in it, which can give a false lack of growth. Growth can be very sensitive to those sizes: making one residue 7% smaller cut one cycle's a hundredfold, and giving fragments that differ only in H their own sizes, in place of one, moved some onsets by over 200 K, in several functionals alike. Growth counts as the film's where it's near its composition, the precursor doesn't go on depositing with its residues, and no one foreign solid stays favoured, with over one atom a nm² of its foreign elements on the face, through all the doses (in unlimited growth, the precursor's) of the last cycle, or of most of the last ones where they swing. One usually is after some dose, so a real film may be impure. Growth doesn't count as self-limited where a longer dose of the precursor, or of a co-reactant with Al or Zn, was found to raise the deposit steeply, to several layers. All four functionals put every checked deposition from a halide, a carbonyl or RuO4 too far uphill, by about half of its enthalpy's mean size, so a lack of growth, or etching, may be false even where they agree. This model missed our pass mark against published processes (70% of each outcome right, and temperatures within 50 K, better than guessing their median and 75% in order). So did an earlier version, whose cases guided its changes. It ran at its own doses, on flat faces, and is fitted to no case, but wasn't built blind to any. Growth counted, self-limited or not, at any temperature that the paper tried, unless one foreign solid stayed favoured. The figures are rev-vdW-DF2's. Its new cases are too few for a pass. Of 6 processes that grew the metal, it grew it in 3, but all of those are just old cases with one more dose. In 6 that grew an oxide or a nitride, it grew no metal, but nothing else either. For 7 precursors, its temperatures of decomposition were a mean 219 K from the published ones (42% of the absolute temperature; +162 K with its sign), or 120 K (23%; +40 K) if their carbon can become graphite, against 85 K for guessing their median. Many of the published ones are only upper bounds, and one is disputed. On the old cases, which are no test of the changes, it grew the metal in 19 of the 24 that did (RPBE in 4, and rev-vdW-DF2 in 2 if every adsorbate crowds every other), and wrongly in 3 of the 11 that didn't. It was off by 78 K (16%; +58 K) in 18 lowest reported temperatures of growth, against 47 K for guessing, and by 267 K (50%; +255 K) in 8 of decomposition, or 126 K (24%; +37 K) with graphite, against 86 K. Temperatures outside 50 to 650 °C count as those ends, and without graphite 9 of the 15 precursors didn't decompose below 650 °C. Most of the processes that grew the metal burn the ligands of Ru, Rh or Ir, and none confirms the model's growth from a chloride, or of a silicide or an aluminide. The model also missed our pass mark on published processes for Co, Cu, Ni, Pt, W and four nitrides, with no silicide or aluminide among them. They were listed beforehand, but the model was then changed after runs on closely related cycles, and a few weren't calculated. In rev-vdW-DF2 it grew the metal in 13 of 15 that did (7 if every adsorbate crowds every other, and 4 in RPBE), though two of those were only a Cu precursor's own decomposition. The count stayed at 13 until more of nitrogen's steps were added, which made it 14, but that came after these results had been seen, so the gain is no test. It grew the metal in just 2 of 12 more that had been set aside as poorer tests. It grew a conducting nitride in 2 of 10 that did, and only from 450 °C. Of 28 that gave an oxide, another nitride or nothing, it wrongly grew the conductor in 11 (4 with that crowding), and nothing in 14. With O₂ or O₃ as the only co-reactant, all 12 processes of Co, Cu, Ni and W really gave oxides, but it gave the metal in 7. It was off by a mean 122 K (23% of the absolute temperature; +89 K with its sign) in 11 lowest reported temperatures of growth, most of all on the nitrides, against 79 K for guessing their median. In 11 temperatures of decomposition, many only bounds and none on Cu or Ni, it was off by 264 K (51%; +264 K), or 135 K (26%; +84 K) with graphite, against 66 K. Those figures count as 650 °C the 2 that didn't grow below that, and the 7 that didn't decompose (1 with graphite)."], "members": [{"member": "Co(CH2CHCH2)(CO)3", "note": "No temperature can be given in rev-vdW-DF2, optB88-vdW and RPBE. With shared crowding, 748 K. With no Hubbard U, rev-vdW-DF2 forms CoO from its elements with a static energy of -1.58 eV, 32% less in size than r²SCAN+rVV10's -2.33, so it may miss an oxide. The precursor's carbon has no sink in the model's main runs, so any that stays shuts the face, and limits the growth by assumption. A lack of deposition by the precursor alone, or a window's upper end, is therefore no sign that it's stable. In the other limit, if its carbon can also become graphite with no barrier, which may be too easy, the precursor alone first goes on depositing at 100 °C in rev-vdW-DF2. Only bare C atoms and chains become graphite, so any other fragments can jam the face, and delay that by over 100 K. Near or below the simulated amounts of C*, DFT's layers rebuild the face or react, so their saturation is unsure, and a real face may go on reacting."}, {"member": "Co(CO)3(NO)", "note": "No temperature can be given in RPBE. With no Hubbard U, rev-vdW-DF2 forms CoO from its elements with a static energy of -1.58 eV, 32% less in size than r²SCAN+rVV10's -2.33, so it may miss an oxide. The precursor's carbon has no sink in the model's main runs, so any that stays shuts the face, and limits the growth by assumption. A lack of deposition by the precursor alone, or a window's upper end, is therefore no sign that it's stable. In the other limit, if its carbon can also become graphite with no barrier, which may be too easy, the precursor alone first goes on depositing at 225 °C in rev-vdW-DF2. Only bare C atoms and chains become graphite, so any other fragments can jam the face, and delay that by over 100 K.", "rev-vdW-DF2": 498.0, "r²SCAN+rVV10": 448.0, "optB88-vdW": 498.0}, {"member": "Co(EtCp)2", "note": "No temperature can be given in rev-vdW-DF2, r²SCAN+rVV10, optB88-vdW and RPBE. The precursor's carbon has no sink in the model's main runs, so any that stays shuts the face, and limits the growth by assumption. A lack of deposition by the precursor alone, or a window's upper end, is therefore no sign that it's stable. In the other limit, if its carbon can also become graphite with no barrier, which may be too easy, the precursor alone first goes on depositing at 200 °C in rev-vdW-DF2. Only bare C atoms and chains become graphite, so any other fragments can jam the face, and delay that by over 100 K. Near or below the simulated amounts of C*, DFT's layers rebuild the face or react, so their saturation is unsure, and a real face may go on reacting."}, {"member": "Co(Me-amd)2", "note": "No temperature can be given in rev-vdW-DF2, r²SCAN+rVV10, optB88-vdW and RPBE. The precursor's carbon has no sink in the model's main runs, so any that stays shuts the face, and limits the growth by assumption. A lack of deposition by the precursor alone, or a window's upper end, is therefore no sign that it's stable. In the other limit, if its carbon can also become graphite with no barrier, which may be too easy, the precursor alone first goes on depositing at 250 °C in rev-vdW-DF2. Only bare C atoms and chains become graphite, so any other fragments can jam the face, and delay that by over 100 K. Each functional takes free Co(Me-amd)2 at its own lowest spin, with 1 unpaired electron in rev-vdW-DF2, but 3 in r²SCAN+rVV10. On the face they all began from rev-vdW-DF2's spin, so one that favours another may bind it too weakly, by up to several tenths of an eV. Near or below the simulated amounts of C*, DFT's layers rebuild the face or react, so their saturation is unsure, and a real face may go on reacting."}, {"member": "Co(acac)2", "note": "No temperature can be given in rev-vdW-DF2, r²SCAN+rVV10, optB88-vdW and RPBE. With no Hubbard U, rev-vdW-DF2 forms CoO from its elements with a static energy of -1.58 eV, 32% less in size than r²SCAN+rVV10's -2.33, so it may miss an oxide. The precursor's carbon has no sink in the model's main runs, so any that stays shuts the face, and limits the growth by assumption. A lack of deposition by the precursor alone, or a window's upper end, is therefore no sign that it's stable. In the other limit, if its carbon can also become graphite with no barrier, which may be too easy, the precursor alone first goes on depositing at 150 °C in rev-vdW-DF2. Only bare C atoms and chains become graphite, so any other fragments can jam the face, and delay that by over 100 K. Each functional takes free Co(acac)2 at its own lowest spin, with 1 unpaired electron in rev-vdW-DF2, but 3 in r²SCAN+rVV10. On the face they all began from rev-vdW-DF2's spin, so one that favours another may bind it too weakly, by up to several tenths of an eV. Near or below the simulated amounts of C*, DFT's layers rebuild the face or react, so their saturation is unsure, and a real face may go on reacting."}, {"member": "Co(acac)3", "note": "No temperature can be given in rev-vdW-DF2, r²SCAN+rVV10, optB88-vdW and RPBE. With no Hubbard U, rev-vdW-DF2 forms CoO from its elements with a static energy of -1.58 eV, 32% less in size than r²SCAN+rVV10's -2.33, so it may miss an oxide. As the precursor lands, a ligand already lets go of much of its hold on the metal, so its binding includes that, and its first barriers aren't those of the whole molecule. Whether a search finds such a form is partly chance, and can make similar precursors' binding differ by over 2 eV. The precursor's carbon has no sink in the model's main runs, so any that stays shuts the face, and limits the growth by assumption. A lack of deposition by the precursor alone, or a window's upper end, is therefore no sign that it's stable. In the other limit, if its carbon can also become graphite with no barrier, which may be too easy, the precursor alone first goes on depositing at 175 °C in rev-vdW-DF2. Only bare C atoms and chains become graphite, so any other fragments can jam the face, and delay that by over 100 K. Near or below the simulated amounts of C*, DFT's layers rebuild the face or react, so their saturation is unsure, and a real face may go on reacting."}, {"member": "Co(iPr-amd)2", "note": "No temperature can be given in rev-vdW-DF2, r²SCAN+rVV10, optB88-vdW and RPBE. As the precursor lands, a ligand already lets go of much of its hold on the metal, so its binding includes that, and its first barriers aren't those of the whole molecule. Whether a search finds such a form is partly chance, and can make similar precursors' binding differ by over 2 eV. The precursor's carbon has no sink in the model's main runs, so any that stays shuts the face, and limits the growth by assumption. A lack of deposition by the precursor alone, or a window's upper end, is therefore no sign that it's stable. In the other limit, if its carbon can also become graphite with no barrier, which may be too easy, the precursor alone first goes on depositing at 375 °C in rev-vdW-DF2. Only bare C atoms and chains become graphite, so any other fragments can jam the face, and delay that by over 100 K. Each functional takes free Co(iPr-amd)2 at its own lowest spin, with 1 unpaired electron in rev-vdW-DF2, but 3 in r²SCAN+rVV10 and 3 in RPBE. On the face they all began from rev-vdW-DF2's spin, so one that favours another may bind it too weakly, by up to several tenths of an eV. Near or below the simulated amounts of C*, DFT's layers rebuild the face or react, so their saturation is unsure, and a real face may go on reacting."}, {"member": "Co(tmeda)Cl2", "note": "No temperature can be given in rev-vdW-DF2, r²SCAN+rVV10, optB88-vdW and RPBE. The precursor's carbon has no sink in the model's main runs, so any that stays shuts the face, and limits the growth by assumption. A lack of deposition by the precursor alone, or a window's upper end, is therefore no sign that it's stable. In the other limit, if its carbon can also become graphite with no barrier, which may be too easy, the precursor alone still stops up to 650 °C in rev-vdW-DF2. Other residues, or fragments that don't reach bare C, can still shut the face, so that is no sign of stability either. Near or below the simulated amounts of C*, DFT's layers rebuild the face or react, so their saturation is unsure, and a real face may go on reacting."}, {"member": "Co2(CO)8", "note": "Perhaps lower in rev-vdW-DF2, r²SCAN+rVV10, optB88-vdW and RPBE. With no Hubbard U, rev-vdW-DF2 forms CoO from its elements with a static energy of -1.58 eV, 32% less in size than r²SCAN+rVV10's -2.33, so it may miss an oxide. The precursor's carbon has no sink in the model's main runs, so any that stays shuts the face, and limits the growth by assumption. A lack of deposition by the precursor alone, or a window's upper end, is therefore no sign that it's stable. In the other limit, if its carbon can also become graphite with no barrier, which may be too easy, the precursor alone first goes on depositing at 50 °C in rev-vdW-DF2. Only bare C atoms and chains become graphite, so any other fragments can jam the face, and delay that by over 100 K. Near or below the simulated amounts of C*, DFT's layers rebuild the face or react, so their saturation is unsure, and a real face may go on reacting.", "rev-vdW-DF2": 323.0, "r²SCAN+rVV10": 323.0, "optB88-vdW": 323.0, "RPBE": 323.0}, {"member": "CoCl2", "note": "None up to 923 K in r²SCAN+rVV10 and RPBE. For this halide the functionals may err downhill. rev-vdW-DF2's enthalpy of 1/2 [CoCl2]2(g) → Co(s) + Cl2(g) at 25 °C is 0.99 eV, 40% under ωB97M-V's 1.66 (which uses the metal's measured sublimation), and optB88-vdW's is near it. So their growth, above all by the precursor alone, may be false or begin too cold. In rev-vdW-DF2 CoCl2's dose is over 10,000 times its vapour pressure at 50 to 225 °C, so it would probably just condense there. The model doesn't let it, so any growth there may be false.", "rev-vdW-DF2": 573.0, "optB88-vdW": 623.0}, {"member": "CoCp(CO)2", "note": "No temperature can be given in rev-vdW-DF2, r²SCAN+rVV10, optB88-vdW and RPBE. With no Hubbard U, rev-vdW-DF2 forms CoO from its elements with a static energy of -1.58 eV, 32% less in size than r²SCAN+rVV10's -2.33, so it may miss an oxide. The precursor's carbon has no sink in the model's main runs, so any that stays shuts the face, and limits the growth by assumption. A lack of deposition by the precursor alone, or a window's upper end, is therefore no sign that it's stable. In the other limit, if its carbon can also become graphite with no barrier, which may be too easy, the precursor alone first goes on depositing at 225 °C in rev-vdW-DF2. Only bare C atoms and chains become graphite, so any other fragments can jam the face, and delay that by over 100 K. Near or below the simulated amounts of C*, DFT's layers rebuild the face or react, so their saturation is unsure, and a real face may go on reacting."}, {"member": "CoCp2", "note": "No temperature can be given in rev-vdW-DF2, r²SCAN+rVV10, optB88-vdW and RPBE. The precursor's carbon has no sink in the model's main runs, so any that stays shuts the face, and limits the growth by assumption. A lack of deposition by the precursor alone, or a window's upper end, is therefore no sign that it's stable. In the other limit, if its carbon can also become graphite with no barrier, which may be too easy, the precursor alone first goes on depositing at 200 °C in rev-vdW-DF2. Only bare C atoms and chains become graphite, so any other fragments can jam the face, and delay that by over 100 K. Near or below the simulated amounts of C*, DFT's layers rebuild the face or react, so their saturation is unsure, and a real face may go on reacting."}, {"member": "CoH(PF3)4", "note": "None up to 923 K in RPBE. Perhaps lower in optB88-vdW.", "rev-vdW-DF2": 348.0, "r²SCAN+rVV10": 573.0, "optB88-vdW": 323.0}]}, {"quantity": "the lowest temperature at which one dose of the precursor by itself leaves a C atom a nm² in broken ligands, in K", "methods_and_checks": ["Our own mean-field simulations of thermal ALD on one face of the film, every 25 °C from 50 to 650 °C, with rate constants from plane-wave DFT: rev-vdW-DF2's structures and vibrations, and each functional's single points. Doses are 10 Pa of the precursor for 2 s and 100 Pa of each co-reactant for 10 s. optB88-vdW is close kin to rev-vdW-DF2, and RPBE has no dispersion, which can give a molecule a false barrier to landing. The model has only the film's own surface and buries free carbon only where a quantity says so, so it can miss the decomposition that ends a real window. It assumes that by-products never return, so that an uphill cycle can run, that a dose of Si or B limits itself, and that just one layer of a compound film can react in a cycle, and mixes freely. It also assumes that H and a co-reactant's own species don't crowd the precursor's, though in DFT's layers they do. Many windows rest on that, so a note gives rev-vdW-DF2's value with shared crowding where it differs. Each cycle has its own list of steps, whose choice can change a carbon-bearing precursor's growth hundreds of times, and decide whether there is any. A full layer can jam, since a step's products need their whole size in it, which can give a false lack of growth. Growth can be very sensitive to those sizes: making one residue 7% smaller cut one cycle's a hundredfold, and giving fragments that differ only in H their own sizes, in place of one, moved some onsets by over 200 K, in several functionals alike. Growth counts as the film's where it's near its composition, the precursor doesn't go on depositing with its residues, and no one foreign solid stays favoured, with over one atom a nm² of its foreign elements on the face, through all the doses (in unlimited growth, the precursor's) of the last cycle, or of most of the last ones where they swing. One usually is after some dose, so a real film may be impure. Growth doesn't count as self-limited where a longer dose of the precursor, or of a co-reactant with Al or Zn, was found to raise the deposit steeply, to several layers. All four functionals put every checked deposition from a halide, a carbonyl or RuO4 too far uphill, by about half of its enthalpy's mean size, so a lack of growth, or etching, may be false even where they agree. This model missed our pass mark against published processes (70% of each outcome right, and temperatures within 50 K, better than guessing their median and 75% in order). So did an earlier version, whose cases guided its changes. It ran at its own doses, on flat faces, and is fitted to no case, but wasn't built blind to any. Growth counted, self-limited or not, at any temperature that the paper tried, unless one foreign solid stayed favoured. The figures are rev-vdW-DF2's. Its new cases are too few for a pass. Of 6 processes that grew the metal, it grew it in 3, but all of those are just old cases with one more dose. In 6 that grew an oxide or a nitride, it grew no metal, but nothing else either. For 7 precursors, its temperatures of decomposition were a mean 219 K from the published ones (42% of the absolute temperature; +162 K with its sign), or 120 K (23%; +40 K) if their carbon can become graphite, against 85 K for guessing their median. Many of the published ones are only upper bounds, and one is disputed. On the old cases, which are no test of the changes, it grew the metal in 19 of the 24 that did (RPBE in 4, and rev-vdW-DF2 in 2 if every adsorbate crowds every other), and wrongly in 3 of the 11 that didn't. It was off by 78 K (16%; +58 K) in 18 lowest reported temperatures of growth, against 47 K for guessing, and by 267 K (50%; +255 K) in 8 of decomposition, or 126 K (24%; +37 K) with graphite, against 86 K. Temperatures outside 50 to 650 °C count as those ends, and without graphite 9 of the 15 precursors didn't decompose below 650 °C. Most of the processes that grew the metal burn the ligands of Ru, Rh or Ir, and none confirms the model's growth from a chloride, or of a silicide or an aluminide. The model also missed our pass mark on published processes for Co, Cu, Ni, Pt, W and four nitrides, with no silicide or aluminide among them. They were listed beforehand, but the model was then changed after runs on closely related cycles, and a few weren't calculated. In rev-vdW-DF2 it grew the metal in 13 of 15 that did (7 if every adsorbate crowds every other, and 4 in RPBE), though two of those were only a Cu precursor's own decomposition. The count stayed at 13 until more of nitrogen's steps were added, which made it 14, but that came after these results had been seen, so the gain is no test. It grew the metal in just 2 of 12 more that had been set aside as poorer tests. It grew a conducting nitride in 2 of 10 that did, and only from 450 °C. Of 28 that gave an oxide, another nitride or nothing, it wrongly grew the conductor in 11 (4 with that crowding), and nothing in 14. With O₂ or O₃ as the only co-reactant, all 12 processes of Co, Cu, Ni and W really gave oxides, but it gave the metal in 7. It was off by a mean 122 K (23% of the absolute temperature; +89 K with its sign) in 11 lowest reported temperatures of growth, most of all on the nitrides, against 79 K for guessing their median. In 11 temperatures of decomposition, many only bounds and none on Cu or Ni, it was off by 264 K (51%; +264 K), or 135 K (26%; +84 K) with graphite, against 66 K. Those figures count as 650 °C the 2 that didn't grow below that, and the 7 that didn't decompose (1 with graphite)."], "members": [{"member": "Co(CH2CHCH2)(CO)3", "note": "Perhaps lower in rev-vdW-DF2, r²SCAN+rVV10, optB88-vdW and RPBE. With no Hubbard U, rev-vdW-DF2 forms CoO from its elements with a static energy of -1.58 eV, 32% less in size than r²SCAN+rVV10's -2.33, so it may miss an oxide. The precursor's carbon has no sink in the model's main runs, so any that stays shuts the face, and limits the growth by assumption. A lack of deposition by the precursor alone, or a window's upper end, is therefore no sign that it's stable. In the other limit, if its carbon can also become graphite with no barrier, which may be too easy, the precursor alone first goes on depositing at 100 °C in rev-vdW-DF2. Only bare C atoms and chains become graphite, so any other fragments can jam the face, and delay that by over 100 K. Near or below the simulated amounts of C*, DFT's layers rebuild the face or react, so their saturation is unsure, and a real face may go on reacting.", "rev-vdW-DF2": 323.0, "r²SCAN+rVV10": 323.0, "optB88-vdW": 323.0, "RPBE": 323.0}, {"member": "Co(CO)3(NO)", "note": "None up to 923 K in rev-vdW-DF2, r²SCAN+rVV10, optB88-vdW and RPBE. In optB88-vdW it may lie at a temperature above 673 K whose equations couldn't be integrated. With no Hubbard U, rev-vdW-DF2 forms CoO from its elements with a static energy of -1.58 eV, 32% less in size than r²SCAN+rVV10's -2.33, so it may miss an oxide. The precursor's carbon has no sink in the model's main runs, so any that stays shuts the face, and limits the growth by assumption. A lack of deposition by the precursor alone, or a window's upper end, is therefore no sign that it's stable. In the other limit, if its carbon can also become graphite with no barrier, which may be too easy, the precursor alone first goes on depositing at 225 °C in rev-vdW-DF2. Only bare C atoms and chains become graphite, so any other fragments can jam the face, and delay that by over 100 K."}, {"member": "Co(EtCp)2", "note": "None up to 923 K in RPBE. Perhaps lower in rev-vdW-DF2, r²SCAN+rVV10 and optB88-vdW. The precursor's carbon has no sink in the model's main runs, so any that stays shuts the face, and limits the growth by assumption. A lack of deposition by the precursor alone, or a window's upper end, is therefore no sign that it's stable. In the other limit, if its carbon can also become graphite with no barrier, which may be too easy, the precursor alone first goes on depositing at 200 °C in rev-vdW-DF2. Only bare C atoms and chains become graphite, so any other fragments can jam the face, and delay that by over 100 K. Near or below the simulated amounts of C*, DFT's layers rebuild the face or react, so their saturation is unsure, and a real face may go on reacting.", "rev-vdW-DF2": 323.0, "r²SCAN+rVV10": 323.0, "optB88-vdW": 323.0}, {"member": "Co(Me-amd)2", "note": "None up to 923 K in RPBE. Perhaps lower in rev-vdW-DF2, r²SCAN+rVV10 and optB88-vdW. The precursor's carbon has no sink in the model's main runs, so any that stays shuts the face, and limits the growth by assumption. A lack of deposition by the precursor alone, or a window's upper end, is therefore no sign that it's stable. In the other limit, if its carbon can also become graphite with no barrier, which may be too easy, the precursor alone first goes on depositing at 250 °C in rev-vdW-DF2. Only bare C atoms and chains become graphite, so any other fragments can jam the face, and delay that by over 100 K. Each functional takes free Co(Me-amd)2 at its own lowest spin, with 1 unpaired electron in rev-vdW-DF2, but 3 in r²SCAN+rVV10. On the face they all began from rev-vdW-DF2's spin, so one that favours another may bind it too weakly, by up to several tenths of an eV. Near or below the simulated amounts of C*, DFT's layers rebuild the face or react, so their saturation is unsure, and a real face may go on reacting.", "rev-vdW-DF2": 323.0, "r²SCAN+rVV10": 323.0, "optB88-vdW": 323.0}, {"member": "Co(acac)2", "note": "None up to 923 K in RPBE. Perhaps lower in rev-vdW-DF2, r²SCAN+rVV10 and optB88-vdW. With no Hubbard U, rev-vdW-DF2 forms CoO from its elements with a static energy of -1.58 eV, 32% less in size than r²SCAN+rVV10's -2.33, so it may miss an oxide. The precursor's carbon has no sink in the model's main runs, so any that stays shuts the face, and limits the growth by assumption. A lack of deposition by the precursor alone, or a window's upper end, is therefore no sign that it's stable. In the other limit, if its carbon can also become graphite with no barrier, which may be too easy, the precursor alone first goes on depositing at 150 °C in rev-vdW-DF2. Only bare C atoms and chains become graphite, so any other fragments can jam the face, and delay that by over 100 K. Each functional takes free Co(acac)2 at its own lowest spin, with 1 unpaired electron in rev-vdW-DF2, but 3 in r²SCAN+rVV10. On the face they all began from rev-vdW-DF2's spin, so one that favours another may bind it too weakly, by up to several tenths of an eV. Near or below the simulated amounts of C*, DFT's layers rebuild the face or react, so their saturation is unsure, and a real face may go on reacting.", "rev-vdW-DF2": 323.0, "r²SCAN+rVV10": 323.0, "optB88-vdW": 323.0}, {"member": "Co(acac)3", "note": "None up to 923 K in RPBE. Perhaps lower in rev-vdW-DF2, r²SCAN+rVV10 and optB88-vdW. With no Hubbard U, rev-vdW-DF2 forms CoO from its elements with a static energy of -1.58 eV, 32% less in size than r²SCAN+rVV10's -2.33, so it may miss an oxide. As the precursor lands, a ligand already lets go of much of its hold on the metal, so its binding includes that, and its first barriers aren't those of the whole molecule. Whether a search finds such a form is partly chance, and can make similar precursors' binding differ by over 2 eV. The precursor's carbon has no sink in the model's main runs, so any that stays shuts the face, and limits the growth by assumption. A lack of deposition by the precursor alone, or a window's upper end, is therefore no sign that it's stable. In the other limit, if its carbon can also become graphite with no barrier, which may be too easy, the precursor alone first goes on depositing at 175 °C in rev-vdW-DF2. Only bare C atoms and chains become graphite, so any other fragments can jam the face, and delay that by over 100 K. Near or below the simulated amounts of C*, DFT's layers rebuild the face or react, so their saturation is unsure, and a real face may go on reacting.", "rev-vdW-DF2": 323.0, "r²SCAN+rVV10": 323.0, "optB88-vdW": 323.0}, {"member": "Co(iPr-amd)2", "note": "None up to 923 K in RPBE. Perhaps lower in rev-vdW-DF2, r²SCAN+rVV10 and optB88-vdW. As the precursor lands, a ligand already lets go of much of its hold on the metal, so its binding includes that, and its first barriers aren't those of the whole molecule. Whether a search finds such a form is partly chance, and can make similar precursors' binding differ by over 2 eV. The precursor's carbon has no sink in the model's main runs, so any that stays shuts the face, and limits the growth by assumption. A lack of deposition by the precursor alone, or a window's upper end, is therefore no sign that it's stable. In the other limit, if its carbon can also become graphite with no barrier, which may be too easy, the precursor alone first goes on depositing at 375 °C in rev-vdW-DF2. Only bare C atoms and chains become graphite, so any other fragments can jam the face, and delay that by over 100 K. Each functional takes free Co(iPr-amd)2 at its own lowest spin, with 1 unpaired electron in rev-vdW-DF2, but 3 in r²SCAN+rVV10 and 3 in RPBE. On the face they all began from rev-vdW-DF2's spin, so one that favours another may bind it too weakly, by up to several tenths of an eV. Near or below the simulated amounts of C*, DFT's layers rebuild the face or react, so their saturation is unsure, and a real face may go on reacting.", "rev-vdW-DF2": 323.0, "r²SCAN+rVV10": 323.0, "optB88-vdW": 323.0}, {"member": "Co(tmeda)Cl2", "note": "None up to 923 K in RPBE. The precursor's carbon has no sink in the model's main runs, so any that stays shuts the face, and limits the growth by assumption. A lack of deposition by the precursor alone, or a window's upper end, is therefore no sign that it's stable. In the other limit, if its carbon can also become graphite with no barrier, which may be too easy, the precursor alone still stops up to 650 °C in rev-vdW-DF2. Other residues, or fragments that don't reach bare C, can still shut the face, so that is no sign of stability either. Near or below the simulated amounts of C*, DFT's layers rebuild the face or react, so their saturation is unsure, and a real face may go on reacting.", "r²SCAN+rVV10": 498.0}, {"member": "Co2(CO)8", "note": "None up to 923 K in rev-vdW-DF2, r²SCAN+rVV10, optB88-vdW and RPBE. With no Hubbard U, rev-vdW-DF2 forms CoO from its elements with a static energy of -1.58 eV, 32% less in size than r²SCAN+rVV10's -2.33, so it may miss an oxide. The precursor's carbon has no sink in the model's main runs, so any that stays shuts the face, and limits the growth by assumption. A lack of deposition by the precursor alone, or a window's upper end, is therefore no sign that it's stable. In the other limit, if its carbon can also become graphite with no barrier, which may be too easy, the precursor alone first goes on depositing at 50 °C in rev-vdW-DF2. Only bare C atoms and chains become graphite, so any other fragments can jam the face, and delay that by over 100 K. Near or below the simulated amounts of C*, DFT's layers rebuild the face or react, so their saturation is unsure, and a real face may go on reacting."}, {"member": "CoCp(CO)2", "note": "Perhaps lower in rev-vdW-DF2, r²SCAN+rVV10 and optB88-vdW. With no Hubbard U, rev-vdW-DF2 forms CoO from its elements with a static energy of -1.58 eV, 32% less in size than r²SCAN+rVV10's -2.33, so it may miss an oxide. The precursor's carbon has no sink in the model's main runs, so any that stays shuts the face, and limits the growth by assumption. A lack of deposition by the precursor alone, or a window's upper end, is therefore no sign that it's stable. In the other limit, if its carbon can also become graphite with no barrier, which may be too easy, the precursor alone first goes on depositing at 225 °C in rev-vdW-DF2. Only bare C atoms and chains become graphite, so any other fragments can jam the face, and delay that by over 100 K. Near or below the simulated amounts of C*, DFT's layers rebuild the face or react, so their saturation is unsure, and a real face may go on reacting.", "rev-vdW-DF2": 323.0, "r²SCAN+rVV10": 323.0, "optB88-vdW": 323.0, "RPBE": 423.0}, {"member": "CoCp2", "note": "None up to 923 K in RPBE. Perhaps lower in rev-vdW-DF2, r²SCAN+rVV10 and optB88-vdW. The precursor's carbon has no sink in the model's main runs, so any that stays shuts the face, and limits the growth by assumption. A lack of deposition by the precursor alone, or a window's upper end, is therefore no sign that it's stable. In the other limit, if its carbon can also become graphite with no barrier, which may be too easy, the precursor alone first goes on depositing at 200 °C in rev-vdW-DF2. Only bare C atoms and chains become graphite, so any other fragments can jam the face, and delay that by over 100 K. Near or below the simulated amounts of C*, DFT's layers rebuild the face or react, so their saturation is unsure, and a real face may go on reacting.", "rev-vdW-DF2": 323.0, "r²SCAN+rVV10": 323.0, "optB88-vdW": 323.0}]}, {"quantity": "the lowest temperature at which the precursor by itself goes on depositing if its carbon can also become graphite with no barrier, in K", "methods_and_checks": ["Our own mean-field simulations of thermal ALD on one face of the film, every 25 °C from 50 to 650 °C, with rate constants from plane-wave DFT: rev-vdW-DF2's structures and vibrations, and each functional's single points. Doses are 10 Pa of the precursor for 2 s and 100 Pa of each co-reactant for 10 s. optB88-vdW is close kin to rev-vdW-DF2, and RPBE has no dispersion, which can give a molecule a false barrier to landing. The model has only the film's own surface and buries free carbon only where a quantity says so, so it can miss the decomposition that ends a real window. It assumes that by-products never return, so that an uphill cycle can run, that a dose of Si or B limits itself, and that just one layer of a compound film can react in a cycle, and mixes freely. It also assumes that H and a co-reactant's own species don't crowd the precursor's, though in DFT's layers they do. Many windows rest on that, so a note gives rev-vdW-DF2's value with shared crowding where it differs. Each cycle has its own list of steps, whose choice can change a carbon-bearing precursor's growth hundreds of times, and decide whether there is any. A full layer can jam, since a step's products need their whole size in it, which can give a false lack of growth. Growth can be very sensitive to those sizes: making one residue 7% smaller cut one cycle's a hundredfold, and giving fragments that differ only in H their own sizes, in place of one, moved some onsets by over 200 K, in several functionals alike. Growth counts as the film's where it's near its composition, the precursor doesn't go on depositing with its residues, and no one foreign solid stays favoured, with over one atom a nm² of its foreign elements on the face, through all the doses (in unlimited growth, the precursor's) of the last cycle, or of most of the last ones where they swing. One usually is after some dose, so a real film may be impure. Growth doesn't count as self-limited where a longer dose of the precursor, or of a co-reactant with Al or Zn, was found to raise the deposit steeply, to several layers. All four functionals put every checked deposition from a halide, a carbonyl or RuO4 too far uphill, by about half of its enthalpy's mean size, so a lack of growth, or etching, may be false even where they agree. This model missed our pass mark against published processes (70% of each outcome right, and temperatures within 50 K, better than guessing their median and 75% in order). So did an earlier version, whose cases guided its changes. It ran at its own doses, on flat faces, and is fitted to no case, but wasn't built blind to any. Growth counted, self-limited or not, at any temperature that the paper tried, unless one foreign solid stayed favoured. The figures are rev-vdW-DF2's. Its new cases are too few for a pass. Of 6 processes that grew the metal, it grew it in 3, but all of those are just old cases with one more dose. In 6 that grew an oxide or a nitride, it grew no metal, but nothing else either. For 7 precursors, its temperatures of decomposition were a mean 219 K from the published ones (42% of the absolute temperature; +162 K with its sign), or 120 K (23%; +40 K) if their carbon can become graphite, against 85 K for guessing their median. Many of the published ones are only upper bounds, and one is disputed. On the old cases, which are no test of the changes, it grew the metal in 19 of the 24 that did (RPBE in 4, and rev-vdW-DF2 in 2 if every adsorbate crowds every other), and wrongly in 3 of the 11 that didn't. It was off by 78 K (16%; +58 K) in 18 lowest reported temperatures of growth, against 47 K for guessing, and by 267 K (50%; +255 K) in 8 of decomposition, or 126 K (24%; +37 K) with graphite, against 86 K. Temperatures outside 50 to 650 °C count as those ends, and without graphite 9 of the 15 precursors didn't decompose below 650 °C. Most of the processes that grew the metal burn the ligands of Ru, Rh or Ir, and none confirms the model's growth from a chloride, or of a silicide or an aluminide. The model also missed our pass mark on published processes for Co, Cu, Ni, Pt, W and four nitrides, with no silicide or aluminide among them. They were listed beforehand, but the model was then changed after runs on closely related cycles, and a few weren't calculated. In rev-vdW-DF2 it grew the metal in 13 of 15 that did (7 if every adsorbate crowds every other, and 4 in RPBE), though two of those were only a Cu precursor's own decomposition. The count stayed at 13 until more of nitrogen's steps were added, which made it 14, but that came after these results had been seen, so the gain is no test. It grew the metal in just 2 of 12 more that had been set aside as poorer tests. It grew a conducting nitride in 2 of 10 that did, and only from 450 °C. Of 28 that gave an oxide, another nitride or nothing, it wrongly grew the conductor in 11 (4 with that crowding), and nothing in 14. With O₂ or O₃ as the only co-reactant, all 12 processes of Co, Cu, Ni and W really gave oxides, but it gave the metal in 7. It was off by a mean 122 K (23% of the absolute temperature; +89 K with its sign) in 11 lowest reported temperatures of growth, most of all on the nitrides, against 79 K for guessing their median. In 11 temperatures of decomposition, many only bounds and none on Cu or Ni, it was off by 264 K (51%; +264 K), or 135 K (26%; +84 K) with graphite, against 66 K. Those figures count as 650 °C the 2 that didn't grow below that, and the 7 that didn't decompose (1 with graphite)."], "members": [{"member": "Co(CH2CHCH2)(CO)3", "note": "With shared crowding, 423 K. With no Hubbard U, rev-vdW-DF2 forms CoO from its elements with a static energy of -1.58 eV, 32% less in size than r²SCAN+rVV10's -2.33, so it may miss an oxide. The precursor's carbon has no sink in the model's main runs, so any that stays shuts the face, and limits the growth by assumption. A lack of deposition by the precursor alone, or a window's upper end, is therefore no sign that it's stable. In the other limit, if its carbon can also become graphite with no barrier, which may be too easy, the precursor alone first goes on depositing at 100 °C in rev-vdW-DF2. Only bare C atoms and chains become graphite, so any other fragments can jam the face, and delay that by over 100 K. Near or below the simulated amounts of C*, DFT's layers rebuild the face or react, so their saturation is unsure, and a real face may go on reacting.", "rev-vdW-DF2": 373.0, "r²SCAN+rVV10": 423.0, "optB88-vdW": 398.0, "RPBE": 423.0}, {"member": "Co(CO)3(NO)", "note": "No temperature can be given in RPBE. With no Hubbard U, rev-vdW-DF2 forms CoO from its elements with a static energy of -1.58 eV, 32% less in size than r²SCAN+rVV10's -2.33, so it may miss an oxide. The precursor's carbon has no sink in the model's main runs, so any that stays shuts the face, and limits the growth by assumption. A lack of deposition by the precursor alone, or a window's upper end, is therefore no sign that it's stable. In the other limit, if its carbon can also become graphite with no barrier, which may be too easy, the precursor alone first goes on depositing at 225 °C in rev-vdW-DF2. Only bare C atoms and chains become graphite, so any other fragments can jam the face, and delay that by over 100 K.", "rev-vdW-DF2": 498.0, "r²SCAN+rVV10": 448.0, "optB88-vdW": 498.0}, {"member": "Co(EtCp)2", "note": "No temperature can be given in RPBE. With shared crowding, 498 K. The precursor's carbon has no sink in the model's main runs, so any that stays shuts the face, and limits the growth by assumption. A lack of deposition by the precursor alone, or a window's upper end, is therefore no sign that it's stable. In the other limit, if its carbon can also become graphite with no barrier, which may be too easy, the precursor alone first goes on depositing at 200 °C in rev-vdW-DF2. Only bare C atoms and chains become graphite, so any other fragments can jam the face, and delay that by over 100 K. Near or below the simulated amounts of C*, DFT's layers rebuild the face or react, so their saturation is unsure, and a real face may go on reacting."}, {"member": "Co(Me-amd)2", "note": "No temperature can be given in RPBE. The precursor's carbon has no sink in the model's main runs, so any that stays shuts the face, and limits the growth by assumption. A lack of deposition by the precursor alone, or a window's upper end, is therefore no sign that it's stable. In the other limit, if its carbon can also become graphite with no barrier, which may be too easy, the precursor alone first goes on depositing at 250 °C in rev-vdW-DF2. Only bare C atoms and chains become graphite, so any other fragments can jam the face, and delay that by over 100 K. Each functional takes free Co(Me-amd)2 at its own lowest spin, with 1 unpaired electron in rev-vdW-DF2, but 3 in r²SCAN+rVV10. On the face they all began from rev-vdW-DF2's spin, so one that favours another may bind it too weakly, by up to several tenths of an eV. Near or below the simulated amounts of C*, DFT's layers rebuild the face or react, so their saturation is unsure, and a real face may go on reacting.", "rev-vdW-DF2": 523.0, "r²SCAN+rVV10": 573.0, "optB88-vdW": 548.0}, {"member": "Co(acac)2", "note": "No temperature can be given in RPBE. With no Hubbard U, rev-vdW-DF2 forms CoO from its elements with a static energy of -1.58 eV, 32% less in size than r²SCAN+rVV10's -2.33, so it may miss an oxide. The precursor's carbon has no sink in the model's main runs, so any that stays shuts the face, and limits the growth by assumption. A lack of deposition by the precursor alone, or a window's upper end, is therefore no sign that it's stable. In the other limit, if its carbon can also become graphite with no barrier, which may be too easy, the precursor alone first goes on depositing at 150 °C in rev-vdW-DF2. Only bare C atoms and chains become graphite, so any other fragments can jam the face, and delay that by over 100 K. Each functional takes free Co(acac)2 at its own lowest spin, with 1 unpaired electron in rev-vdW-DF2, but 3 in r²SCAN+rVV10. On the face they all began from rev-vdW-DF2's spin, so one that favours another may bind it too weakly, by up to several tenths of an eV. Near or below the simulated amounts of C*, DFT's layers rebuild the face or react, so their saturation is unsure, and a real face may go on reacting.", "rev-vdW-DF2": 423.0, "optB88-vdW": 423.0}, {"member": "Co(acac)3", "note": "No temperature can be given in RPBE. With no Hubbard U, rev-vdW-DF2 forms CoO from its elements with a static energy of -1.58 eV, 32% less in size than r²SCAN+rVV10's -2.33, so it may miss an oxide. As the precursor lands, a ligand already lets go of much of its hold on the metal, so its binding includes that, and its first barriers aren't those of the whole molecule. Whether a search finds such a form is partly chance, and can make similar precursors' binding differ by over 2 eV. The precursor's carbon has no sink in the model's main runs, so any that stays shuts the face, and limits the growth by assumption. A lack of deposition by the precursor alone, or a window's upper end, is therefore no sign that it's stable. In the other limit, if its carbon can also become graphite with no barrier, which may be too easy, the precursor alone first goes on depositing at 175 °C in rev-vdW-DF2. Only bare C atoms and chains become graphite, so any other fragments can jam the face, and delay that by over 100 K. Near or below the simulated amounts of C*, DFT's layers rebuild the face or react, so their saturation is unsure, and a real face may go on reacting.", "rev-vdW-DF2": 448.0, "optB88-vdW": 423.0}, {"member": "Co(iPr-amd)2", "note": "No temperature can be given in RPBE. As the precursor lands, a ligand already lets go of much of its hold on the metal, so its binding includes that, and its first barriers aren't those of the whole molecule. Whether a search finds such a form is partly chance, and can make similar precursors' binding differ by over 2 eV. The precursor's carbon has no sink in the model's main runs, so any that stays shuts the face, and limits the growth by assumption. A lack of deposition by the precursor alone, or a window's upper end, is therefore no sign that it's stable. In the other limit, if its carbon can also become graphite with no barrier, which may be too easy, the precursor alone first goes on depositing at 375 °C in rev-vdW-DF2. Only bare C atoms and chains become graphite, so any other fragments can jam the face, and delay that by over 100 K. Each functional takes free Co(iPr-amd)2 at its own lowest spin, with 1 unpaired electron in rev-vdW-DF2, but 3 in r²SCAN+rVV10 and 3 in RPBE. On the face they all began from rev-vdW-DF2's spin, so one that favours another may bind it too weakly, by up to several tenths of an eV. Near or below the simulated amounts of C*, DFT's layers rebuild the face or react, so their saturation is unsure, and a real face may go on reacting.", "rev-vdW-DF2": 648.0, "optB88-vdW": 648.0}, {"member": "Co(tmeda)Cl2", "note": "No temperature can be given in rev-vdW-DF2, r²SCAN+rVV10, optB88-vdW and RPBE. The precursor's carbon has no sink in the model's main runs, so any that stays shuts the face, and limits the growth by assumption. A lack of deposition by the precursor alone, or a window's upper end, is therefore no sign that it's stable. In the other limit, if its carbon can also become graphite with no barrier, which may be too easy, the precursor alone still stops up to 650 °C in rev-vdW-DF2. Other residues, or fragments that don't reach bare C, can still shut the face, so that is no sign of stability either. Near or below the simulated amounts of C*, DFT's layers rebuild the face or react, so their saturation is unsure, and a real face may go on reacting."}, {"member": "Co2(CO)8", "note": "Perhaps lower in rev-vdW-DF2, r²SCAN+rVV10, optB88-vdW and RPBE. With no Hubbard U, rev-vdW-DF2 forms CoO from its elements with a static energy of -1.58 eV, 32% less in size than r²SCAN+rVV10's -2.33, so it may miss an oxide. The precursor's carbon has no sink in the model's main runs, so any that stays shuts the face, and limits the growth by assumption. A lack of deposition by the precursor alone, or a window's upper end, is therefore no sign that it's stable. In the other limit, if its carbon can also become graphite with no barrier, which may be too easy, the precursor alone first goes on depositing at 50 °C in rev-vdW-DF2. Only bare C atoms and chains become graphite, so any other fragments can jam the face, and delay that by over 100 K. Near or below the simulated amounts of C*, DFT's layers rebuild the face or react, so their saturation is unsure, and a real face may go on reacting.", "rev-vdW-DF2": 323.0, "r²SCAN+rVV10": 323.0, "optB88-vdW": 323.0, "RPBE": 323.0}, {"member": "CoCp(CO)2", "note": "With shared crowding, 523 K. With no Hubbard U, rev-vdW-DF2 forms CoO from its elements with a static energy of -1.58 eV, 32% less in size than r²SCAN+rVV10's -2.33, so it may miss an oxide. The precursor's carbon has no sink in the model's main runs, so any that stays shuts the face, and limits the growth by assumption. A lack of deposition by the precursor alone, or a window's upper end, is therefore no sign that it's stable. In the other limit, if its carbon can also become graphite with no barrier, which may be too easy, the precursor alone first goes on depositing at 225 °C in rev-vdW-DF2. Only bare C atoms and chains become graphite, so any other fragments can jam the face, and delay that by over 100 K. Near or below the simulated amounts of C*, DFT's layers rebuild the face or react, so their saturation is unsure, and a real face may go on reacting.", "rev-vdW-DF2": 498.0, "r²SCAN+rVV10": 548.0, "optB88-vdW": 548.0, "RPBE": 548.0}, {"member": "CoCp2", "note": "No temperature can be given in RPBE. With shared crowding, 498 K. The precursor's carbon has no sink in the model's main runs, so any that stays shuts the face, and limits the growth by assumption. A lack of deposition by the precursor alone, or a window's upper end, is therefore no sign that it's stable. In the other limit, if its carbon can also become graphite with no barrier, which may be too easy, the precursor alone first goes on depositing at 200 °C in rev-vdW-DF2. Only bare C atoms and chains become graphite, so any other fragments can jam the face, and delay that by over 100 K. Near or below the simulated amounts of C*, DFT's layers rebuild the face or react, so their saturation is unsure, and a real face may go on reacting.", "r²SCAN+rVV10": 523.0, "optB88-vdW": 523.0}]}, {"quantity": "the width of the film's window of self-limited growth up to 400 °C, in K (25 for each temperature in it)", "methods_and_checks": ["Our own mean-field simulations of thermal ALD on one face of the film, every 25 °C from 50 to 650 °C, with rate constants from plane-wave DFT: rev-vdW-DF2's structures and vibrations, and each functional's single points. Doses are 10 Pa of the precursor for 2 s and 100 Pa of each co-reactant for 10 s. optB88-vdW is close kin to rev-vdW-DF2, and RPBE has no dispersion, which can give a molecule a false barrier to landing. The model has only the film's own surface and buries free carbon only where a quantity says so, so it can miss the decomposition that ends a real window. It assumes that by-products never return, so that an uphill cycle can run, that a dose of Si or B limits itself, and that just one layer of a compound film can react in a cycle, and mixes freely. It also assumes that H and a co-reactant's own species don't crowd the precursor's, though in DFT's layers they do. Many windows rest on that, so a note gives rev-vdW-DF2's value with shared crowding where it differs. Each cycle has its own list of steps, whose choice can change a carbon-bearing precursor's growth hundreds of times, and decide whether there is any. A full layer can jam, since a step's products need their whole size in it, which can give a false lack of growth. Growth can be very sensitive to those sizes: making one residue 7% smaller cut one cycle's a hundredfold, and giving fragments that differ only in H their own sizes, in place of one, moved some onsets by over 200 K, in several functionals alike. Growth counts as the film's where it's near its composition, the precursor doesn't go on depositing with its residues, and no one foreign solid stays favoured, with over one atom a nm² of its foreign elements on the face, through all the doses (in unlimited growth, the precursor's) of the last cycle, or of most of the last ones where they swing. One usually is after some dose, so a real film may be impure. Growth doesn't count as self-limited where a longer dose of the precursor, or of a co-reactant with Al or Zn, was found to raise the deposit steeply, to several layers. All four functionals put every checked deposition from a halide, a carbonyl or RuO4 too far uphill, by about half of its enthalpy's mean size, so a lack of growth, or etching, may be false even where they agree. This model missed our pass mark against published processes (70% of each outcome right, and temperatures within 50 K, better than guessing their median and 75% in order). So did an earlier version, whose cases guided its changes. It ran at its own doses, on flat faces, and is fitted to no case, but wasn't built blind to any. Growth counted, self-limited or not, at any temperature that the paper tried, unless one foreign solid stayed favoured. The figures are rev-vdW-DF2's. Its new cases are too few for a pass. Of 6 processes that grew the metal, it grew it in 3, but all of those are just old cases with one more dose. In 6 that grew an oxide or a nitride, it grew no metal, but nothing else either. For 7 precursors, its temperatures of decomposition were a mean 219 K from the published ones (42% of the absolute temperature; +162 K with its sign), or 120 K (23%; +40 K) if their carbon can become graphite, against 85 K for guessing their median. Many of the published ones are only upper bounds, and one is disputed. On the old cases, which are no test of the changes, it grew the metal in 19 of the 24 that did (RPBE in 4, and rev-vdW-DF2 in 2 if every adsorbate crowds every other), and wrongly in 3 of the 11 that didn't. It was off by 78 K (16%; +58 K) in 18 lowest reported temperatures of growth, against 47 K for guessing, and by 267 K (50%; +255 K) in 8 of decomposition, or 126 K (24%; +37 K) with graphite, against 86 K. Temperatures outside 50 to 650 °C count as those ends, and without graphite 9 of the 15 precursors didn't decompose below 650 °C. Most of the processes that grew the metal burn the ligands of Ru, Rh or Ir, and none confirms the model's growth from a chloride, or of a silicide or an aluminide. The model also missed our pass mark on published processes for Co, Cu, Ni, Pt, W and four nitrides, with no silicide or aluminide among them. They were listed beforehand, but the model was then changed after runs on closely related cycles, and a few weren't calculated. In rev-vdW-DF2 it grew the metal in 13 of 15 that did (7 if every adsorbate crowds every other, and 4 in RPBE), though two of those were only a Cu precursor's own decomposition. The count stayed at 13 until more of nitrogen's steps were added, which made it 14, but that came after these results had been seen, so the gain is no test. It grew the metal in just 2 of 12 more that had been set aside as poorer tests. It grew a conducting nitride in 2 of 10 that did, and only from 450 °C. Of 28 that gave an oxide, another nitride or nothing, it wrongly grew the conductor in 11 (4 with that crowding), and nothing in 14. With O₂ or O₃ as the only co-reactant, all 12 processes of Co, Cu, Ni and W really gave oxides, but it gave the metal in 7. It was off by a mean 122 K (23% of the absolute temperature; +89 K with its sign) in 11 lowest reported temperatures of growth, most of all on the nitrides, against 79 K for guessing their median. In 11 temperatures of decomposition, many only bounds and none on Cu or Ni, it was off by 264 K (51%; +264 K), or 135 K (26%; +84 K) with graphite, against 66 K. Those figures count as 650 °C the 2 that didn't grow below that, and the 7 that didn't decompose (1 with graphite)."], "members": [{"member": "Co(CH2CHCH2)(CO)3", "note": "With no Hubbard U, rev-vdW-DF2 forms CoO from its elements with a static energy of -1.58 eV, 32% less in size than r²SCAN+rVV10's -2.33, so it may miss an oxide. The precursor's carbon has no sink in the model's main runs, so any that stays shuts the face, and limits the growth by assumption. A lack of deposition by the precursor alone, or a window's upper end, is therefore no sign that it's stable. In the other limit, if its carbon can also become graphite with no barrier, which may be too easy, the precursor alone first goes on depositing at 100 °C in rev-vdW-DF2. Only bare C atoms and chains become graphite, so any other fragments can jam the face, and delay that by over 100 K. Near or below the simulated amounts of C*, DFT's layers rebuild the face or react, so their saturation is unsure, and a real face may go on reacting.", "rev-vdW-DF2": 0.0, "r²SCAN+rVV10": 0.0, "optB88-vdW": 0.0, "RPBE": 0.0}, {"member": "Co(CO)3(NO)", "note": "With no Hubbard U, rev-vdW-DF2 forms CoO from its elements with a static energy of -1.58 eV, 32% less in size than r²SCAN+rVV10's -2.33, so it may miss an oxide. The precursor's carbon has no sink in the model's main runs, so any that stays shuts the face, and limits the growth by assumption. A lack of deposition by the precursor alone, or a window's upper end, is therefore no sign that it's stable. In the other limit, if its carbon can also become graphite with no barrier, which may be too easy, the precursor alone first goes on depositing at 225 °C in rev-vdW-DF2. Only bare C atoms and chains become graphite, so any other fragments can jam the face, and delay that by over 100 K. ", "rev-vdW-DF2": 0.0, "r²SCAN+rVV10": 0.0, "optB88-vdW": 0.0, "RPBE": 0.0}, {"member": "Co(EtCp)2", "note": "The precursor's carbon has no sink in the model's main runs, so any that stays shuts the face, and limits the growth by assumption. A lack of deposition by the precursor alone, or a window's upper end, is therefore no sign that it's stable. In the other limit, if its carbon can also become graphite with no barrier, which may be too easy, the precursor alone first goes on depositing at 200 °C in rev-vdW-DF2. Only bare C atoms and chains become graphite, so any other fragments can jam the face, and delay that by over 100 K. Near or below the simulated amounts of C*, DFT's layers rebuild the face or react, so their saturation is unsure, and a real face may go on reacting.", "rev-vdW-DF2": 0.0, "r²SCAN+rVV10": 0.0, "optB88-vdW": 0.0, "RPBE": 0.0}, {"member": "Co(Me-amd)2", "note": "The precursor's carbon has no sink in the model's main runs, so any that stays shuts the face, and limits the growth by assumption. A lack of deposition by the precursor alone, or a window's upper end, is therefore no sign that it's stable. In the other limit, if its carbon can also become graphite with no barrier, which may be too easy, the precursor alone first goes on depositing at 250 °C in rev-vdW-DF2. Only bare C atoms and chains become graphite, so any other fragments can jam the face, and delay that by over 100 K. Each functional takes free Co(Me-amd)2 at its own lowest spin, with 1 unpaired electron in rev-vdW-DF2, but 3 in r²SCAN+rVV10. On the face they all began from rev-vdW-DF2's spin, so one that favours another may bind it too weakly, by up to several tenths of an eV. Near or below the simulated amounts of C*, DFT's layers rebuild the face or react, so their saturation is unsure, and a real face may go on reacting.", "rev-vdW-DF2": 0.0, "r²SCAN+rVV10": 0.0, "optB88-vdW": 0.0, "RPBE": 0.0}, {"member": "Co(acac)2", "note": "With no Hubbard U, rev-vdW-DF2 forms CoO from its elements with a static energy of -1.58 eV, 32% less in size than r²SCAN+rVV10's -2.33, so it may miss an oxide. The precursor's carbon has no sink in the model's main runs, so any that stays shuts the face, and limits the growth by assumption. A lack of deposition by the precursor alone, or a window's upper end, is therefore no sign that it's stable. In the other limit, if its carbon can also become graphite with no barrier, which may be too easy, the precursor alone first goes on depositing at 150 °C in rev-vdW-DF2. Only bare C atoms and chains become graphite, so any other fragments can jam the face, and delay that by over 100 K. Each functional takes free Co(acac)2 at its own lowest spin, with 1 unpaired electron in rev-vdW-DF2, but 3 in r²SCAN+rVV10. On the face they all began from rev-vdW-DF2's spin, so one that favours another may bind it too weakly, by up to several tenths of an eV. Near or below the simulated amounts of C*, DFT's layers rebuild the face or react, so their saturation is unsure, and a real face may go on reacting.", "rev-vdW-DF2": 0.0, "r²SCAN+rVV10": 0.0, "optB88-vdW": 0.0, "RPBE": 0.0}, {"member": "Co(acac)3", "note": "With no Hubbard U, rev-vdW-DF2 forms CoO from its elements with a static energy of -1.58 eV, 32% less in size than r²SCAN+rVV10's -2.33, so it may miss an oxide. As the precursor lands, a ligand already lets go of much of its hold on the metal, so its binding includes that, and its first barriers aren't those of the whole molecule. Whether a search finds such a form is partly chance, and can make similar precursors' binding differ by over 2 eV. The precursor's carbon has no sink in the model's main runs, so any that stays shuts the face, and limits the growth by assumption. A lack of deposition by the precursor alone, or a window's upper end, is therefore no sign that it's stable. In the other limit, if its carbon can also become graphite with no barrier, which may be too easy, the precursor alone first goes on depositing at 175 °C in rev-vdW-DF2. Only bare C atoms and chains become graphite, so any other fragments can jam the face, and delay that by over 100 K. Near or below the simulated amounts of C*, DFT's layers rebuild the face or react, so their saturation is unsure, and a real face may go on reacting.", "rev-vdW-DF2": 0.0, "r²SCAN+rVV10": 0.0, "optB88-vdW": 0.0, "RPBE": 0.0}, {"member": "Co(iPr-amd)2", "note": "As the precursor lands, a ligand already lets go of much of its hold on the metal, so its binding includes that, and its first barriers aren't those of the whole molecule. Whether a search finds such a form is partly chance, and can make similar precursors' binding differ by over 2 eV. The precursor's carbon has no sink in the model's main runs, so any that stays shuts the face, and limits the growth by assumption. A lack of deposition by the precursor alone, or a window's upper end, is therefore no sign that it's stable. In the other limit, if its carbon can also become graphite with no barrier, which may be too easy, the precursor alone first goes on depositing at 375 °C in rev-vdW-DF2. Only bare C atoms and chains become graphite, so any other fragments can jam the face, and delay that by over 100 K. Each functional takes free Co(iPr-amd)2 at its own lowest spin, with 1 unpaired electron in rev-vdW-DF2, but 3 in r²SCAN+rVV10 and 3 in RPBE. On the face they all began from rev-vdW-DF2's spin, so one that favours another may bind it too weakly, by up to several tenths of an eV. Near or below the simulated amounts of C*, DFT's layers rebuild the face or react, so their saturation is unsure, and a real face may go on reacting.", "rev-vdW-DF2": 0.0, "r²SCAN+rVV10": 0.0, "optB88-vdW": 0.0, "RPBE": 0.0}, {"member": "Co(tmeda)Cl2", "note": "The precursor's carbon has no sink in the model's main runs, so any that stays shuts the face, and limits the growth by assumption. A lack of deposition by the precursor alone, or a window's upper end, is therefore no sign that it's stable. In the other limit, if its carbon can also become graphite with no barrier, which may be too easy, the precursor alone still stops up to 650 °C in rev-vdW-DF2. Other residues, or fragments that don't reach bare C, can still shut the face, so that is no sign of stability either. Near or below the simulated amounts of C*, DFT's layers rebuild the face or react, so their saturation is unsure, and a real face may go on reacting.", "rev-vdW-DF2": 0.0, "r²SCAN+rVV10": 0.0, "optB88-vdW": 0.0, "RPBE": 0.0}, {"member": "Co2(CO)8", "note": "With no Hubbard U, rev-vdW-DF2 forms CoO from its elements with a static energy of -1.58 eV, 32% less in size than r²SCAN+rVV10's -2.33, so it may miss an oxide. The precursor's carbon has no sink in the model's main runs, so any that stays shuts the face, and limits the growth by assumption. A lack of deposition by the precursor alone, or a window's upper end, is therefore no sign that it's stable. In the other limit, if its carbon can also become graphite with no barrier, which may be too easy, the precursor alone first goes on depositing at 50 °C in rev-vdW-DF2. Only bare C atoms and chains become graphite, so any other fragments can jam the face, and delay that by over 100 K. Near or below the simulated amounts of C*, DFT's layers rebuild the face or react, so their saturation is unsure, and a real face may go on reacting.", "rev-vdW-DF2": 0.0, "r²SCAN+rVV10": 0.0, "optB88-vdW": 0.0, "RPBE": 0.0}, {"member": "CoCl2", "note": "For this halide the functionals may err downhill. rev-vdW-DF2's enthalpy of 1/2 [CoCl2]2(g) → Co(s) + Cl2(g) at 25 °C is 0.99 eV, 40% under ωB97M-V's 1.66 (which uses the metal's measured sublimation), and optB88-vdW's is near it. So their growth, above all by the precursor alone, may be false or begin too cold. In rev-vdW-DF2 CoCl2's dose is over 10,000 times its vapour pressure at 50 to 225 °C, so it would probably just condense there. The model doesn't let it, so any growth there may be false.", "rev-vdW-DF2": 0.0, "r²SCAN+rVV10": 0.0, "optB88-vdW": 0.0, "RPBE": 0.0}, {"member": "CoCp(CO)2", "note": "With no Hubbard U, rev-vdW-DF2 forms CoO from its elements with a static energy of -1.58 eV, 32% less in size than r²SCAN+rVV10's -2.33, so it may miss an oxide. The precursor's carbon has no sink in the model's main runs, so any that stays shuts the face, and limits the growth by assumption. A lack of deposition by the precursor alone, or a window's upper end, is therefore no sign that it's stable. In the other limit, if its carbon can also become graphite with no barrier, which may be too easy, the precursor alone first goes on depositing at 225 °C in rev-vdW-DF2. Only bare C atoms and chains become graphite, so any other fragments can jam the face, and delay that by over 100 K. Near or below the simulated amounts of C*, DFT's layers rebuild the face or react, so their saturation is unsure, and a real face may go on reacting.", "rev-vdW-DF2": 0.0, "r²SCAN+rVV10": 0.0, "optB88-vdW": 0.0, "RPBE": 0.0}, {"member": "CoCp2", "note": "The precursor's carbon has no sink in the model's main runs, so any that stays shuts the face, and limits the growth by assumption. A lack of deposition by the precursor alone, or a window's upper end, is therefore no sign that it's stable. In the other limit, if its carbon can also become graphite with no barrier, which may be too easy, the precursor alone first goes on depositing at 200 °C in rev-vdW-DF2. Only bare C atoms and chains become graphite, so any other fragments can jam the face, and delay that by over 100 K. Near or below the simulated amounts of C*, DFT's layers rebuild the face or react, so their saturation is unsure, and a real face may go on reacting.", "rev-vdW-DF2": 0.0, "r²SCAN+rVV10": 0.0, "optB88-vdW": 0.0, "RPBE": 0.0}, {"member": "CoH(PF3)4", "note": "Near or below the simulated amounts of C*, DFT's layers rebuild the face or react, so their saturation is unsure, and a real face may go on reacting.", "rev-vdW-DF2": 0.0, "r²SCAN+rVV10": 0.0, "optB88-vdW": 0.0, "RPBE": 0.0}], "agreement": {"margin": 25.0, "all methods but RPBE": {"on_each_member's_sign": {"agree": 0, "disagree": 0, "too_close_to_tell": 13}, "on_each_pair's_order": {"agree": 0, "disagree": 0, "too_close_to_tell": 78}}, "all methods": {"on_each_member's_sign": {"agree": 0, "disagree": 0, "too_close_to_tell": 13}, "on_each_pair's_order": {"agree": 0, "disagree": 0, "too_close_to_tell": 78}}, "r²SCAN+rVV10 against rev-vdW-DF2": {"on_each_member's_sign": {"agree": 0, "disagree": 0, "too_close_to_tell": 13}, "on_each_pair's_order": {"agree": 0, "disagree": 0, "too_close_to_tell": 78}, "mean_difference": 0.0, "mean_absolute_difference_as_percent_of_the_mean_size": null, "mean_absolute_difference_in_changes_between_members_as_percent_of_their_mean_size": null}, "optB88-vdW against rev-vdW-DF2": {"on_each_member's_sign": {"agree": 0, "disagree": 0, "too_close_to_tell": 13}, "on_each_pair's_order": {"agree": 0, "disagree": 0, "too_close_to_tell": 78}, "mean_difference": 0.0, "mean_absolute_difference_as_percent_of_the_mean_size": null, "mean_absolute_difference_in_changes_between_members_as_percent_of_their_mean_size": null}, "RPBE against rev-vdW-DF2": {"on_each_member's_sign": {"agree": 0, "disagree": 0, "too_close_to_tell": 13}, "on_each_pair's_order": {"agree": 0, "disagree": 0, "too_close_to_tell": 78}, "mean_difference": 0.0, "mean_absolute_difference_as_percent_of_the_mean_size": null, "mean_absolute_difference_in_changes_between_members_as_percent_of_their_mean_size": null}}}]}